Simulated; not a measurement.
{"material": "Pnma LaYO₃(100) on Pm-3m ScF₃(110)", "family": "junctions of semiconductors and insulators", "design": {"substrate": "ScF3", "film": "LaYO3", "fit": 1}, "method": "One abrupt interface between two stoichiometric slabs in vacuum, at 0 K, with the film strained to the substrate. Indices are on the axes of each space group's standard setting. Each crystal was relaxed beforehand in r²SCAN+rVV10 in VASP. The learned potential PET-MAD ranked its faces and endings, and with D3 chose the arrangement, and but for magnetic metals and some other magnets set the film's thinning and inner displacements and each slab's far face, which DFT holds as they are. r²SCAN+rVV10 in our DFT code (PAW, 480 eV, dipole correction) relaxed up to 6 Å on each side of the interface, and the same atoms of each slab alone, for up to three pairs of endings. The values are those of the pair with the highest work of separation less the cost of its two cuts, which is the potential's less what the bare slabs gain in DFT. Band edges are those of the unstrained bulk crystals in HSE06, plus any spin–orbit shift from r²SCAN in VASP, lined up by the atoms' potentials in each slab's middle, and followed to the interface along any field there.", "check_against_measurements": {"summary": "The valence offsets were compared with published measurements on 103 pairs, whatever face was measured, and the conduction offsets on 40, many of them derived from measured gaps. They were 0.91 and 0.93 eV off (root mean square). Half of the valence offsets were within 0.38 eV, but 19 missed by over 1 eV, and the worst by 3.9 eV. Sorted afterwards, those with a face that is said to be made neutral by a partly filled plane, or with a warning of a field, did no better than predicting no change, and those with a gap of over 6 eV were about 1.2 eV off. The work and the dipole are unchecked. About a fifth of the library was added after this comparison: most of its magnets, ordered alloys and semimetals, every crystal of over 24 atoms, and those with Pr, Nd or a noble gas.", "properties": {"valence offset": {"bar": "missed, with a mean error in a change of 0.92 eV, against a bar of 0.35 and 1.76 for predicting no change", "least_change_taken_as_resolved": "0.95 eV"}, "conduction offset": {"bar": "missed, with a mean error in a change of 0.70 eV, against a bar of 0.35 and 1.42 for predicting no change", "least_change_taken_as_resolved": "0.95 eV"}}}, "warnings": ["Nothing tests how far the two crystals would react in time, or whether this interface could be grown. Other faces, endings or oxygen contents can give very different values."], "caution": "Some of these results are doubtful; see the notes after them.", "substrate": {"formula": "ScF3", "space_group": "Pm-3m", "lattice_lengths_A": [4.032, 4.032, 4.032], "face": "(110)", "cells_in_the_ending": 1, "outer_planes_before_relaxing": "F, ScF at 1.4 Å, F₂ at 2.9 Å (the cut goes through a plane of F₂, and leaves it partly filled, with F)", "on_the_relaxed_bare_face": "each element's outermost atom lies at a depth of 0.0 Å for F and 1.8 Å for Sc", "hse06_gap_eV": 8.79, "r2scan_rvv10_gap_without_spin_orbit_coupling_eV": 6.98, "spin_orbit_coupling_included": false, "bare_ionisation_energy_eV": 12.96, "bare_electron_affinity_eV": 4.17}, "film": {"formula": "LaYO3", "space_group": "Pnma", "lattice_lengths_A": [6.075, 8.487, 5.868], "face": "(100)", "cells_in_the_ending": 1, "outer_planes_before_relaxing": "O₂, LaO at 0.8 Å, Y₂ at 1.2 Å, LaO at 1.5 Å", "on_the_relaxed_bare_face": "each element's outermost atom lies at a depth of 0.0 Å for O, 0.6 Å for La and 0.9 Å for Y", "note": "The lattice lengths are the unstrained crystal's, and the bare levels the strained film's.", "hse06_gap_eV": 6.36, "r2scan_rvv10_gap_without_spin_orbit_coupling_eV": 4.99, "spin_orbit_coupling_included": true, "bare_ionisation_energy_eV": 6.75, "bare_electron_affinity_eV": 0.39}, "fit": "1 cell of LaYO₃(100) on 2 of ScF₃(110), with [001] along [1-10], in 46.0 Å² and 116 atoms; the film is strained by −2.8% and −5.0% in the plane and +3.3% along its normal", "values": {"valence_offset_eV": 3.11, "conduction_offset_eV": 0.67, "work_of_separation_J_per_m2": 2.28, "shortest_distance_across_A": 1.98, "interface_dipole_eV": -3.1, "alignment": "staggered (type II), with the lower conduction edge in ScF₃ and the higher valence edge in LaYO₃"}, "standard_errors": {}, "definitions": {"valence_offset_eV": "The film's valence edge less the substrate's.", "conduction_offset_eV": "The film's conduction edge less the substrate's.", "work_of_separation_J_per_m2": "The energy to part the interface into two relaxed slabs, with the film still strained.", "shortest_distance_across_A": "The shortest distance between an atom of the substrate and one of the film.", "interface_dipole_eV": "How far joining raises the film's levels against the substrate's, from where a common vacuum level puts them."}, "search": ["the learned potential PET-MAD, with D3's dispersion, relaxed 32 placings, and has a work of separation of 2.33 J/m² for this one", "ScF₃ ends, before relaxing and in one cell of its face, in F, ScF at 1.4 Å, F₂ at 2.9 Å (the cut goes through a plane of F₂, and leaves it partly filled, with F)", "LaYO₃ ends, before relaxing and in one cell of its face, in O₂, LaO at 0.8 Å, Y₂ at 1.2 Å, LaO at 1.5 Å"], "other_endings": [], "bonding": "shortest distance across 1.98 Å (O–Sc, the film's atom first); contacts within 1.17 times their covalent radii and 0.7 Å of both atoms' shortest: O–Sc 4.4 per nm² at 1.98 Å, Y–F 4.4 per nm² at 2.24–2.25 Å, La–F 6.5 per nm² at 2.59–2.63 Å", "structure": {"cell_A": [[0.0, 5.701, 0.0], [-8.063, 0.0, 0.0], [0.0, 0.0, 51.2]], "symbols": "F Sc F F F Sc F F F Sc F F F Sc F F F Sc F F F Sc F F F Sc F F F Sc F F F Sc F F F Sc F F F Sc F F F Sc F F F Sc F F F Sc F F O O O La Y Y La O O O O O O La Y Y La O O O O O O La Y Y La O O O O O O La Y Y La O O O O O O La Y Y La O O O O O O La Y Y La O O O", "substrate_atoms": 56, "positions_from_the_learned_potential_A": [[-4.03, 0.72, 6.55], [-4.03, 0.01, 8.23], [-2.01, 5.47, 8.26], [-4.03, 4.08, 9.47], [-4.03, 1.38, 9.64], [-4.03, 2.85, 11.03], [-2.01, 2.85, 11.05], [-4.03, 1.43, 12.44], [-4.03, 4.28, 12.44], [-4.03, 0.0, 13.87], [-2.02, 0.0, 13.87], [-4.03, 4.28, 15.29], [-4.03, 1.43, 15.29], [-4.03, 2.85, 16.72], [-2.02, 2.85, 16.72], [-4.03, 1.43, 18.14], [-4.03, 4.28, 18.14], [-4.03, 0.0, 19.57], [-2.02, 0.0, 19.57], [-4.03, 4.28, 20.99], [-4.03, 1.43, 20.99], [-4.03, 2.84, 22.39], [-2.01, 2.76, 22.43], [-4.21, 1.31, 23.69], [-3.84, 4.12, 23.99], [-3.98, 5.69, 25.2], [-2.01, 0.44, 25.19], [-4.63, 1.64, 26.35], [-0.0, 0.72, 6.55], [-8.06, 0.01, 8.23], [-6.04, 5.47, 8.26], [-0.0, 4.08, 9.47], [-8.06, 1.38, 9.64], [-8.06, 2.85, 11.03], [-6.04, 2.85, 11.05], [0.0, 1.43, 12.44], [0.0, 4.28, 12.44], [0.0, 0.0, 13.87], [-6.05, 0.0, 13.87], [0.0, 4.28, 15.29], [0.0, 1.43, 15.29], [0.0, 2.85, 16.72], [-6.05, 2.85, 16.72], [0.0, 1.43, 18.14], [0.0, 4.28, 18.14], [0.0, 0.0, 19.57], [-6.05, 0.0, 19.57], [0.0, 4.28, 20.99], [0.0, 1.43, 20.99], [-8.06, 2.84, 22.39], [-6.04, 3.03, 22.47], [-7.88, 1.3, 23.69], [-0.19, 4.12, 23.99], [-0.03, 5.69, 25.2], [-6.04, 5.28, 25.36], [-7.44, 1.64, 26.35], [-4.16, 2.17, 44.65], [-7.91, 2.17, 44.65], [-6.04, 5.06, 44.28], [-2.01, 2.91, 44.1], [-7.94, 0.2, 43.7], [-4.13, 0.2, 43.7], [-6.04, 2.95, 43.55], [-2.01, 0.68, 43.55], [-3.46, 4.07, 42.55], [-0.55, 4.07, 42.55], [-4.52, 1.09, 41.79], [-7.56, 1.09, 41.79], [-6.04, 3.73, 41.11], [-2.01, 5.67, 41.06], [-8.05, 2.95, 40.67], [-4.03, 2.95, 40.67], [-6.04, 0.16, 40.23], [-2.01, 2.18, 40.27], [-3.49, 4.73, 39.45], [-0.51, 4.75, 39.46], [-4.55, 1.9, 38.71], [-7.53, 1.89, 38.71], [-6.03, 5.01, 37.92], [-2.01, 3.02, 37.89], [-8.05, 0.08, 37.51], [-4.02, 0.08, 37.51], [-6.03, 2.85, 37.13], [-2.0, 0.86, 37.1], [-3.5, 3.97, 36.32], [-0.51, 3.99, 36.31], [-4.54, 1.13, 35.57], [-7.53, 1.12, 35.56], [-6.04, 3.71, 34.78], [-2.0, 5.7, 34.75], [-8.05, 2.94, 34.37], [-4.02, 2.94, 34.37], [-6.04, 0.17, 33.99], [-2.0, 2.16, 33.97], [-3.49, 4.73, 33.17], [-0.51, 4.75, 33.18], [-4.55, 1.9, 32.43], [-7.53, 1.89, 32.43], [-6.04, 5.02, 31.64], [-2.01, 3.02, 31.56], [-8.05, 0.09, 31.25], [-4.02, 0.09, 31.25], [-6.04, 2.83, 30.81], [-2.0, 0.84, 30.85], [-3.5, 4.01, 30.0], [-0.5, 4.0, 30.01], [-4.55, 1.21, 29.37], [-7.53, 1.21, 29.37], [-6.04, 3.6, 28.49], [-2.01, 0.01, 28.51], [-0.04, 2.95, 28.04], [-3.97, 2.96, 28.04], [-6.04, 0.12, 27.91], [-2.01, 2.13, 27.89], [-3.77, 4.92, 27.03], [-0.24, 4.92, 27.03]], "relaxed_positions_A": [[-4.03, 0.72, 6.55], [-4.03, 0.01, 8.23], [-2.01, 5.47, 8.26], [-4.03, 4.08, 9.47], [-4.03, 1.38, 9.64], [-4.03, 2.85, 11.03], [-2.01, 2.85, 11.05], [-4.03, 1.43, 12.44], [-4.03, 4.28, 12.44], [-4.03, 0.0, 13.87], [-2.02, 0.0, 13.87], [-4.03, 4.28, 15.29], [-4.03, 1.43, 15.29], [-4.03, 2.85, 16.72], [-2.02, 2.85, 16.72], [-4.03, 1.43, 18.14], [-4.03, 4.28, 18.14], [-4.03, 0.0, 19.57], [-2.02, 0.0, 19.57], [-4.03, 4.28, 20.99], [-4.03, 1.43, 20.99], [-4.03, 2.84, 22.42], [-2.01, 2.77, 22.41], [-4.22, 1.31, 23.69], [-3.85, 4.13, 23.97], [-3.98, 5.7, 25.22], [-2.01, 0.43, 25.15], [-4.65, 1.63, 26.35], [-0.0, 0.72, 6.55], [-8.06, 0.01, 8.23], [-6.04, 5.47, 8.26], [-0.0, 4.08, 9.47], [-8.06, 1.38, 9.64], [-8.06, 2.85, 11.03], [-6.04, 2.85, 11.05], [0.0, 1.43, 12.44], [0.0, 4.28, 12.44], [0.0, 0.0, 13.87], [-6.05, 0.0, 13.87], [0.0, 4.28, 15.29], [0.0, 1.43, 15.29], [0.0, 2.85, 16.72], [-6.05, 2.85, 16.72], [0.0, 1.43, 18.14], [0.0, 4.28, 18.14], [0.0, 0.0, 19.57], [-6.05, 0.0, 19.57], [0.0, 4.28, 20.99], [0.0, 1.43, 20.99], [-8.06, 2.84, 22.42], [-6.05, 3.03, 22.44], [-7.87, 1.31, 23.69], [-0.18, 4.13, 23.97], [-0.04, 5.69, 25.22], [-6.04, 5.29, 25.35], [-7.44, 1.63, 26.35], [-4.16, 2.16, 44.66], [-7.92, 2.16, 44.66], [-6.04, 5.06, 44.29], [-2.01, 2.91, 44.11], [-7.95, 0.2, 43.71], [-4.14, 0.2, 43.71], [-6.04, 2.95, 43.56], [-2.01, 0.68, 43.56], [-3.46, 4.07, 42.56], [-0.56, 4.07, 42.56], [-4.52, 1.09, 41.8], [-7.56, 1.09, 41.8], [-6.04, 3.73, 41.12], [-2.01, 5.67, 41.07], [-8.05, 2.95, 40.68], [-4.03, 2.95, 40.68], [-6.04, 0.16, 40.24], [-2.01, 2.17, 40.28], [-3.49, 4.73, 39.46], [-0.51, 4.75, 39.47], [-4.55, 1.89, 38.72], [-7.53, 1.88, 38.72], [-6.04, 5.01, 37.93], [-2.01, 3.02, 37.9], [-8.05, 0.08, 37.52], [-4.02, 0.08, 37.52], [-6.03, 2.84, 37.14], [-2.0, 0.85, 37.11], [-3.5, 3.96, 36.33], [-0.52, 3.98, 36.32], [-4.54, 1.13, 35.58], [-7.53, 1.12, 35.57], [-6.04, 3.7, 34.79], [-2.0, 5.69, 34.76], [-8.05, 2.93, 34.38], [-4.02, 2.93, 34.38], [-6.04, 0.17, 34.0], [-2.01, 2.16, 33.98], [-3.49, 4.73, 33.18], [-0.51, 4.75, 33.19], [-4.55, 1.89, 32.44], [-7.53, 1.88, 32.44], [-6.04, 5.02, 31.61], [-2.01, 3.02, 31.59], [-8.06, 0.08, 31.27], [-4.02, 0.08, 31.27], [-6.04, 2.83, 30.82], [-2.01, 0.84, 30.86], [-3.51, 4.01, 30.0], [-0.5, 4.01, 30.0], [-4.53, 1.2, 29.37], [-7.55, 1.2, 29.37], [-6.04, 3.59, 28.47], [-2.01, 0.01, 28.54], [-0.05, 2.95, 28.04], [-3.97, 2.95, 28.04], [-6.04, 0.11, 27.92], [-2.01, 2.13, 27.85], [-3.77, 4.91, 27.03], [-0.25, 4.91, 27.03]], "largest_force_eV_per_A": 0.022}, "notes_on_the_results": {"warnings": ["ScF₃'s bare levels, and so the dipole, are those of its partly filled plane, and may be far from a real surface's. So may the line-up, where the crystals hardly bond.", "Alone, the slab of ScF₃ has rearranged, moving an atom of F by 1.4 Å. Its bare levels are that slab's, and the work is measured against it."]}, "run_times": ["structure search with the learned potential PET-MAD and D3 (116 atoms): 215 s on 16 vCPUs (AMD EPYC).", "r²SCAN+rVV10 potentials and edges of a bulk crystal in our DFT code, 2 runs (4 to 20 atoms): 6 to 8 s each on 16 vCPUs (AMD EPYC).", "HSE06 band edges of a bulk crystal in our DFT code (4 atoms): 5 s on 16 vCPUs (AMD EPYC).", "HSE06 band edges of a bulk crystal in our DFT code (20 atoms): 29 s on 60 vCPUs (AMD EPYC).", "r²SCAN+rVV10 relaxation of a slab in our DFT code, 3 runs (56 to 116 atoms): 54 to 463 s each on 16 vCPUs (Intel Xeon).", "r²SCAN+rVV10 single point of a slab in our DFT code, 3 runs (56 to 116 atoms): 42 to 379 s each on 16 vCPUs (Intel Xeon)."]}